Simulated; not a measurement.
{"series": "Adsorption of the radicals CH3, NH2, OH and F on bare MgO(100)", "what_changes": "the element", "about": "These values are gathered from the members' own records, and the series may have further members that aren't given here. A pair of members is compared in the methods that have both. The methods disagree on it if two put it in opposite orders, each by more than any stated margin, and it's otherwise too close to tell if one is within that margin. Signs are counted likewise. A percentage is null where the mean size is within the margin. Agreement between methods doesn't show that they're right.", "quantities": [{"quantity": "adsorption energy, in eV", "methods_and_checks": ["Plane-wave PAW DFT, with one adsorbate in a periodic slab's cell. A learned potential proposed the poses, r²SCAN+rVV10 relaxed the best, and the other functionals took its lowest structure, which they relaxed again on metals and left as it was elsewhere, so another form may be lower in them. Each value is for the lowest structure found in which the adsorbate stays whole, counted from the clean slab and the free adsorbate, and is negative for binding. A member that reacted in every start, or in effect in its lowest structure, is missing. Reactions weren't searched for and no barrier was calculated, so a member with no remark on a lower product may be only metastable too. Members can also differ in their cell, as each one's coverage shows, and unlike surfaces in their slab's thickness and in how fully they're ended."], "members": [{"member": "NH2", "note": "0.7 per nm²; N bonded to the surface's Mg at 2.16 Å; its class is unchecked against measurements", "r²SCAN+rVV10": -0.68, "rev-vdW-DF2": -0.72, "RPBE-D3": -0.7, "HSE06-D3": -0.6, "ωB97M-V": -0.52}, {"member": "OH", "note": "0.7 per nm²; O bonded to the surface's Mg at 2.21 Å; its class is unchecked against measurements", "r²SCAN+rVV10": -1.17, "rev-vdW-DF2": -1.3, "RPBE-D3": -1.13, "HSE06-D3": -0.93, "ωB97M-V": -0.83}, {"member": "F", "note": "0.7 per nm²; F bonded to the surface's Mg at 2.11 Å; its class is unchecked against measurements", "r²SCAN+rVV10": -2.14, "rev-vdW-DF2": -2.32, "RPBE-D3": -2.06, "HSE06-D3": -1.79, "ωB97M-V": -1.74}], "agreement": {"margin": 0.05, "all methods": {"on_each_member's_sign": {"agree": 3, "disagree": 0}, "on_each_pair's_order": {"agree": 3, "disagree": 0}}, "rev-vdW-DF2 against r²SCAN+rVV10": {"on_each_member's_sign": {"agree": 3, "disagree": 0}, "on_each_pair's_order": {"agree": 3, "disagree": 0}, "mean_difference": -0.117, "mean_absolute_difference_as_percent_of_the_mean_size": 8.8, "mean_absolute_difference_in_changes_between_members_as_percent_of_their_mean_size": 9.6}, "RPBE-D3 against r²SCAN+rVV10": {"on_each_member's_sign": {"agree": 3, "disagree": 0}, "on_each_pair's_order": {"agree": 3, "disagree": 0}, "mean_difference": 0.0333, "mean_absolute_difference_as_percent_of_the_mean_size": 3.5, "mean_absolute_difference_in_changes_between_members_as_percent_of_their_mean_size": 6.8}, "HSE06-D3 against r²SCAN+rVV10": {"on_each_member's_sign": {"agree": 3, "disagree": 0}, "on_each_pair's_order": {"agree": 3, "disagree": 0}, "mean_difference": 0.223, "mean_absolute_difference_as_percent_of_the_mean_size": 16.8, "mean_absolute_difference_in_changes_between_members_as_percent_of_their_mean_size": 18.5}, "ωB97M-V against r²SCAN+rVV10": {"on_each_member's_sign": {"agree": 3, "disagree": 0}, "on_each_pair's_order": {"agree": 3, "disagree": 0}, "mean_difference": 0.3, "mean_absolute_difference_as_percent_of_the_mean_size": 22.6, "mean_absolute_difference_in_changes_between_members_as_percent_of_their_mean_size": 16.4}}}]}